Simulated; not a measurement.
{"material": "amorphous Si₇₁Y₁₃Al₉Ti₇ oxynitride with 5% N", "family": "silicate, aluminate and oxynitride glasses", "design": {"Al": 9, "Mg": 0, "Sr": 0, "La": 0, "Y": 13, "Sc": 0, "Ta": 0, "Ti": 7, "nitrogen": 5}, "nominal_atomic_percent": {"Si": 24.97, "Y": 4.57, "Al": 3.17, "Ti": 2.46, "O": 61.59, "N": 3.24}, "method": "One small cell of this glass, which a learned potential quenched from the melt. r²SCAN in the DFT code relaxed the atoms without spin, in a cell whose volume the potential had set, and HSE06 was run on the result. A gap lies between a cell's highest filled and lowest empty levels at Γ, so tail and defect states count. The formation energy is from the elements' crystals and O₂ and N₂ molecules, with no correction. The quench is many orders of magnitude faster than any real melt's, and the glass has no hydrogen or pores, so a deposited film may be denser or lighter. This composition may crystallise, unmix or lose nitrogen when it is really melted.", "check_against_measurements": "None of these values has been checked against measurements.", "atoms_in_the_cell": {"Al": 3, "N": 3, "O": 50, "Si": 20, "Ti": 2, "Y": 4}, "shows_crystalline_order": false, "formation_energy_ev_per_atom": -2.924, "r2scan_gap_ev": 2.928, "hse06_gap_ev": 4.143, "relaxation": {"converged": true, "steps": 11, "energy_change_ev": -0.221, "largest_force_left_ev_per_angstrom": 0.036}, "structure_from_the_learned_potential": {"cubic_cell_side_angstrom": 10.561, "positions_angstrom": {"Al": [[1.251, 3.091, 1.096], [5.121, 6.43, 3.891], [6.674, 8.764, 8.621]], "N": [[1.473, 6.915, 2.367], [0.507, 4.109, 10.308], [0.082, 3.252, 7.602]], "O": [[5.444, 3.691, 0.611], [0.508, 5.736, 4.372], [4.244, 2.059, 4.163], [5.422, 8.877, 9.845], [8.777, 4.909, 0.954], [8.207, 8.551, 9.38], [3.301, 10.139, 0.184], [8.513, 4.03, 6.076], [9.916, 0.213, 3.319], [10.027, 6.724, 9.973], [6.786, 10.475, 7.776], [10.56, 8.742, 8.206], [4.59, 1.534, 9.437], [7.834, 1.579, 2.075], [6.442, 7.448, 3.264], [0.034, 8.388, 4.276], [6.142, 4.852, 7.832], [2.587, 1.857, 0.802], [2.965, 7.843, 9.485], [0.001, 1.889, 1.607], [2.355, 2.972, 8.363], [7.382, 0.745, 10.222], [6.922, 2.373, 4.679], [7.437, 4.56, 3.47], [3.996, 5.509, 10.173], [1.863, 3.971, 2.454], [3.517, 7.131, 3.85], [4.046, 6.289, 7.613], [7.804, 2.411, 8.038], [9.203, 6.895, 2.719], [9.902, 10.224, 5.99], [9.331, 0.451, 8.461], [6.322, 7.575, 7.434], [2.346, 9.467, 2.778], [10.418, 9.243, 0.23], [3.911, 7.883, 1.358], [4.496, 2.579, 6.606], [5.295, 1.072, 1.348], [5.662, 9.91, 4.273], [2.038, 2.239, 5.773], [3.212, 4.427, 4.878], [1.834, 5.546, 8.533], [1.171, 0.593, 7.609], [8.881, 4.698, 8.805], [9.361, 2.79, 3.851], [6.99, 9.683, 1.931], [4.737, 5.208, 2.522], [6.43, 6.192, 0.873], [5.581, 5.948, 5.461], [8.1, 9.239, 4.336]], "Si": [[9.634, 9.639, 4.506], [3.961, 1.107, 0.261], [8.089, 3.51, 4.602], [3.987, 8.656, 10.481], [5.104, 5.26, 0.866], [3.484, 2.896, 5.339], [10.395, 10.204, 7.549], [9.383, 1.658, 2.706], [7.8, 0.878, 8.647], [6.736, 9.054, 3.451], [1.145, 4.082, 8.758], [1.362, 2.16, 7.233], [6.882, 0.536, 1.171], [2.797, 7.946, 2.599], [3.181, 6.342, 8.954], [8.928, 3.598, 7.613], [9.772, 8.307, 9.635], [5.622, 6.17, 7.056], [9.678, 5.151, 10.184], [0.124, 7.013, 3.392]], "Ti": [[7.81, 5.908, 2.127], [2.121, 5.319, 3.568]], "Y": [[4.762, 3.484, 8.667], [1.161, 10.423, 1.341], [5.754, 0.895, 5.731], [5.614, 2.994, 2.78]]}}, "structure_relaxed_by_dft": {"cubic_cell_side_angstrom": 10.561, "positions_angstrom": {"Al": [[1.268, 3.108, 1.128], [5.086, 6.431, 3.92], [6.682, 8.744, 8.64]], "N": [[1.423, 6.896, 2.366], [0.509, 4.09, 10.331], [0.083, 3.241, 7.63]], "O": [[5.482, 3.71, 0.594], [0.295, 5.689, 4.238], [4.226, 2.156, 4.171], [5.456, 8.912, 9.888], [8.781, 4.896, 0.972], [8.231, 8.54, 9.377], [3.293, 10.151, 0.145], [8.54, 4.01, 6.091], [9.885, 0.203, 3.317], [10.042, 6.714, 9.998], [6.796, 10.462, 7.781], [0.019, 8.717, 8.192], [4.595, 1.565, 9.402], [7.829, 1.582, 2.072], [6.363, 7.498, 3.301], [10.546, 8.369, 4.221], [6.333, 4.829, 7.81], [2.612, 1.881, 0.783], [3.061, 7.839, 9.394], [0.006, 1.901, 1.631], [2.355, 2.97, 8.399], [7.421, 0.721, 10.222], [6.925, 2.396, 4.679], [7.49, 4.577, 3.489], [3.985, 5.502, 10.251], [1.871, 3.999, 2.47], [3.462, 7.08, 3.802], [4.124, 5.97, 7.708], [7.829, 2.382, 8.048], [9.116, 7.014, 2.572], [9.915, 10.195, 5.979], [9.354, 0.422, 8.452], [6.234, 7.568, 7.469], [2.324, 9.448, 2.76], [10.478, 9.22, 0.212], [3.868, 7.884, 1.32], [4.508, 2.689, 6.599], [5.303, 1.073, 1.318], [5.624, 9.993, 4.259], [2.061, 2.249, 5.807], [3.112, 4.499, 4.925], [1.821, 5.546, 8.58], [1.176, 0.583, 7.606], [8.905, 4.703, 8.822], [9.365, 2.777, 3.862], [6.987, 9.681, 1.94], [4.843, 5.181, 2.547], [6.447, 6.223, 0.839], [5.584, 5.924, 5.476], [8.049, 9.262, 4.369]], "Si": [[9.599, 9.624, 4.498], [3.971, 1.116, 0.209], [8.109, 3.514, 4.618], [4.002, 8.667, 10.458], [5.142, 5.263, 0.889], [3.465, 2.987, 5.354], [10.415, 10.178, 7.535], [9.378, 1.651, 2.714], [7.823, 0.846, 8.643], [6.69, 9.087, 3.47], [1.148, 4.067, 8.776], [1.378, 2.156, 7.259], [6.888, 0.522, 1.162], [2.753, 7.922, 2.566], [3.202, 6.292, 8.983], [8.93, 3.593, 7.637], [9.799, 8.295, 9.629], [5.691, 6.108, 7.071], [9.694, 5.144, 10.204], [0.025, 7.022, 3.299]], "Ti": [[7.79, 5.9, 2.108], [1.999, 5.345, 3.605]], "Y": [[4.835, 3.576, 8.658], [1.181, 10.437, 1.329], [5.72, 0.948, 5.749], [5.639, 2.985, 2.772]]}}, "run_times": ["a learned potential's quench at 7 K/ps in LAMMPS, 4 melts to a run, 4 runs (401 atoms): 5,648 to 5,798 s each on 4 vCPUs (AMD EPYC).", "a learned potential's quench of 6 small cells in LAMMPS (82 atoms): 468 s on 4 vCPUs (AMD EPYC).", "r²SCAN relaxation, 6 runs (80 to 82 atoms): 29 to 107 s each on 16 vCPUs (AMD EPYC).", "r²SCAN single point, 6 runs (80 to 82 atoms): 7 to 15 s each on 16 vCPUs (AMD EPYC).", "HSE06 single point, 6 runs (80 to 82 atoms): 13 to 25 s each on 16 vCPUs (AMD EPYC)."]}